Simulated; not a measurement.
{"material": "Aea2 Si₂CN₄(100) on F-43m InSb(100)", "family": "junctions of semiconductors and insulators", "design": {"substrate": "InSb", "film": "Si2CN4", "fit": 1}, "method": "One abrupt interface between two stoichiometric slabs in vacuum, at 0 K, with the film strained to the substrate. Indices are on the axes of each space group's standard setting. Each crystal was relaxed beforehand in r²SCAN+rVV10 in VASP. The learned potential PET-MAD ranked its faces and endings, and with D3 chose the arrangement, and but for magnetic metals and some other magnets set the film's thinning and inner displacements and each slab's far face, which DFT holds as they are. r²SCAN+rVV10 in our DFT code (PAW, 480 eV, dipole correction) relaxed up to 6 Å on each side of the interface, and the same atoms of each slab alone, for up to three pairs of endings. The values are those of the pair with the highest work of separation less the cost of its two cuts, which is the potential's less what the bare slabs gain in DFT. Band edges are those of the unstrained bulk crystals in HSE06, plus any spin–orbit shift from r²SCAN in VASP, lined up by the atoms' potentials in each slab's middle, and followed to the interface along any field there.", "check_against_measurements": {"summary": "The valence offsets were compared with published measurements on 103 pairs, whatever face was measured, and the conduction offsets on 40, many of them derived from measured gaps. They were 0.91 and 0.93 eV off (root mean square). Half of the valence offsets were within 0.38 eV, but 19 missed by over 1 eV, and the worst by 3.9 eV. Sorted afterwards, those with a face that is said to be made neutral by a partly filled plane, or with a warning of a field, did no better than predicting no change, and those with a gap of over 6 eV were about 1.2 eV off. The work and the dipole are unchecked. About a fifth of the library was added after this comparison: most of its magnets, ordered alloys and semimetals, every crystal of over 24 atoms, and those with Pr, Nd or a noble gas.", "properties": {"valence offset": {"bar": "missed, with a mean error in a change of 0.92 eV, against a bar of 0.35 and 1.76 for predicting no change", "least_change_taken_as_resolved": "0.95 eV"}, "conduction offset": {"bar": "missed, with a mean error in a change of 0.70 eV, against a bar of 0.35 and 1.42 for predicting no change", "least_change_taken_as_resolved": "0.95 eV"}}}, "known_limit": "Our DFT code often warns that a k-mesh, which is shifted off Γ, lacks the crystal's symmetry. For 107 bulk crystals with that warning, the HSE06 gaps were within 0.1 eV of VASP's. Its effect on the slabs is untested.", "warnings": ["Nothing tests how far the two crystals would react in time, or whether this interface could be grown. Other faces, endings or oxygen contents can give very different values."], "caution": "Some of these results are doubtful; see the notes after them.", "substrate": {"formula": "InSb", "space_group": "F-43m", "lattice_lengths_A": [6.528, 6.528, 6.528], "face": "(100)", "cells_in_the_ending": 2, "outer_planes_before_relaxing": "In, Sb₂ at 1.6 Å", "on_the_relaxed_bare_face": "each element's outermost atom lies at a depth of 0.0 Å for In and 0.1 Å for Sb", "hse06_gap_eV": 0.09, "r2scan_rvv10_gap_without_spin_orbit_coupling_eV": 0.09, "spin_orbit_coupling_included": true, "bare_ionisation_energy_eV": 4.37, "bare_electron_affinity_eV": 4.29}, "film": {"formula": "Si2CN4", "space_group": "Aea2", "lattice_lengths_A": [5.447, 13.937, 4.835], "face": "(100)", "cells_in_the_ending": 1, "outer_planes_before_relaxing": "SiN, CN₂ at 0.7 Å, SiN at 1.3 Å, SiN at 2.8 Å", "on_the_relaxed_bare_face": "each element's outermost atom lies at a depth of 0.0 Å for N, 0.4 Å for C and 0.5 Å for Si", "note": "The lattice lengths are the unstrained crystal's, and the bare levels the strained film's.", "hse06_gap_eV": 5.77, "r2scan_rvv10_gap_without_spin_orbit_coupling_eV": 4.9, "spin_orbit_coupling_included": false, "bare_ionisation_energy_eV": 7.65, "bare_electron_affinity_eV": 1.88}, "fit": "4 cells of Si₂CN₄(100) on 6 of InSb(100), with [001] along [01-1], in 127.8 Å² and 280 atoms; the film is strained by −0.6% and −4.5% in the plane and +1.4% along its normal", "values": {"valence_offset_eV": -1.97, "conduction_offset_eV": 3.71, "work_of_separation_J_per_m2": 0.7, "shortest_distance_across_A": 2.11, "interface_dipole_eV": 1.31, "alignment": "straddling (type I), with the lower conduction edge in InSb and the higher valence edge in InSb"}, "standard_errors": {}, "definitions": {"valence_offset_eV": "The film's valence edge less the substrate's.", "conduction_offset_eV": "The film's conduction edge less the substrate's.", "work_of_separation_J_per_m2": "The energy to part the interface into two relaxed slabs, with the film still strained.", "shortest_distance_across_A": "The shortest distance between an atom of the substrate and one of the film.", "interface_dipole_eV": "How far joining raises the film's levels against the substrate's, from where a common vacuum level puts them."}, "search": ["the learned potential PET-MAD, with D3's dispersion, relaxed 32 placings of 2 pairs of endings, and has a work of separation of 0.73 J/m² for this one", "InSb(100) is made neutral by a partly filled outer plane, and ends, before relaxing and in 2 cells of its face, in In, Sb₂ at 1.6 Å", "Si₂CN₄ ends, before relaxing and in one cell of its face, in SiN, CN₂ at 0.7 Å, SiN at 1.3 Å, SiN at 2.8 Å"], "other_endings": ["in the same DFT with InSb ending in Sb, In₂ at 1.6 Å, which ranks 0.52 J/m² behind: valence offset −2.33 eV, conduction offset +3.35 eV, dipole +0.63 eV and work of separation 0.47 J/m², with a bare ionisation energy of 4.69 eV for InSb and N–Sb nearest across (its joined cell's furthest atom, of In, moved 1.67 Å; less sure, for a field in a slab, a rearranged joined cell and a rearranged bare slab)"], "bonding": "shortest distance across 2.11 Å (N–In, the film's atom first); contacts within 1.17 times their covalent radii and 0.7 Å of both atoms' shortest: N–In 2.3 per nm² at 2.11–2.22 Å, N–Sb 0.8 per nm² at 2.20 Å, Si–In 0.8 per nm² at 2.55 Å, Si–Sb 2.3 per nm² at 2.64–2.73 Å", "structure": {"cell_A": [[0.0, 9.231, 0.0], [-13.847, -4.616, 0.0], [0.0, 0.0, 53.76]], "symbols": "In Sb Sb In In Sb Sb In In Sb Sb In In Sb Sb In In Sb Sb In In Sb Sb In In Sb Sb In In Sb Sb In In Sb Sb In In Sb Sb In In Sb Sb In In Sb Sb In In Sb Sb In In Sb Sb In In Sb Sb In In Sb Sb In In Sb Sb In In Sb Sb In In Sb Sb In In Sb Sb In In Sb Sb In N Si N C N Si N N Si N C N Si N N Si N C N Si N N Si N C N Si N N Si N C N Si N N Si N C N Si N N Si N C N Si N N Si N C N Si N N Si N C N Si N N Si N C N Si N N Si N C N Si N N Si N C N Si N N Si N C N Si N N Si N C N Si N N Si N C N Si N N Si N C N Si N N Si N C N Si N N Si N C N Si N N Si N C N Si N N Si N C N Si N N Si N C N Si N N Si N C N Si N N Si N C N Si N N Si N C N Si N N Si N C N Si N N Si N C N Si N N Si N C N Si N N Si N C N Si N", "substrate_atoms": 84, "positions_from_the_learned_potential_A": [[-11.52, -2.33, 7.03], [-9.59, 2.31, 7.01], [-8.83, -2.31, 7.01], [-9.23, -0.0, 8.7], [-9.23, 4.61, 8.7], [-6.92, 4.6, 10.36], [-11.53, 4.63, 10.36], [-11.54, -2.31, 11.98], [-11.54, 2.31, 11.98], [-9.23, 2.31, 13.61], [-9.23, -2.31, 13.61], [-9.23, 0.0, 15.24], [-9.23, 4.62, 15.24], [-6.92, 4.62, 16.87], [-11.54, 4.62, 16.87], [-6.92, 2.31, 18.5], [-11.54, 2.31, 18.5], [-9.23, 2.31, 20.13], [-9.23, -2.31, 20.13], [-9.23, 0.0, 21.77], [-9.23, 4.62, 21.77], [-6.94, 4.91, 23.48], [-11.54, 4.71, 23.43], [-6.91, 2.51, 24.9], [-7.01, -2.09, 25.45], [-9.33, 1.4, 25.63], [-9.63, -1.46, 27.12], [-10.46, 3.22, 27.36], [-2.29, 6.9, 7.03], [-0.36, 2.31, 7.01], [-13.45, 2.31, 7.01], [-13.84, 4.61, 8.7], [-13.84, -0.0, 8.7], [-11.54, -0.01, 10.36], [-2.3, 4.63, 10.36], [-2.31, 6.92, 11.98], [-2.31, 2.31, 11.98], [-13.85, -2.31, 13.61], [-13.85, 2.31, 13.61], [-0.0, 0.0, 15.24], [0.0, 4.62, 15.24], [-11.54, 0.0, 16.87], [-2.31, 4.62, 16.87], [-11.54, -2.31, 18.5], [-2.31, 2.31, 18.5], [-0.0, 2.31, 20.13], [0.0, 6.92, 20.13], [-0.0, 0.0, 21.77], [0.0, 4.62, 21.77], [-11.59, -0.16, 23.32], [-2.28, 4.65, 23.36], [-11.78, -2.25, 25.22], [-11.96, 2.24, 24.71], [-0.16, 1.79, 26.78], [-0.02, 7.03, 26.85], [-0.87, 4.38, 27.39], [-6.9, 2.29, 7.03], [-4.98, 6.92, 7.01], [-4.21, 2.31, 7.01], [-4.61, 4.61, 8.7], [-4.61, -0.0, 8.7], [-2.3, -0.01, 10.36], [-6.92, 0.01, 10.36], [-6.92, 2.31, 11.98], [-6.92, -2.31, 11.98], [-4.62, 6.92, 13.61], [-4.62, 2.31, 13.61], [-4.62, 4.62, 15.24], [-4.62, -0.0, 15.24], [-2.31, 0.0, 16.87], [-6.92, -0.0, 16.87], [-2.31, 6.92, 18.5], [-6.92, -2.31, 18.5], [-4.62, 6.92, 20.13], [-4.62, 2.31, 20.13], [-4.62, 4.62, 21.77], [-4.62, -0.0, 21.77], [-2.32, -0.07, 23.34], [-6.86, 0.02, 23.45], [-2.22, 6.93, 25.07], [-2.14, 2.27, 24.86], [-4.48, 6.26, 26.83], [-4.43, 2.49, 26.55], [-4.24, -0.18, 27.05], [-9.04, -0.34, 46.75], [-8.72, -1.82, 46.22], [-7.25, 6.66, 46.17], [-6.05, 6.89, 46.27], [-11.8, 0.09, 46.37], [-10.22, 0.28, 45.75], [-9.95, -2.68, 45.45], [-10.25, -0.35, 44.11], [-10.59, -2.01, 43.98], [-12.23, -2.35, 43.82], [-6.47, 0.03, 43.5], [-7.63, 0.03, 43.2], [-9.27, 0.3, 42.86], [-9.65, -2.67, 42.7], [-9.65, -0.35, 41.32], [-9.3, -2.0, 41.16], [-7.67, -2.12, 40.79], [-6.5, 6.93, 40.63], [-12.25, -0.24, 40.46], [-10.67, 0.28, 40.1], [-10.3, -2.69, 39.95], [-10.31, -0.37, 38.54], [-10.67, -2.02, 38.4], [-12.25, -2.52, 38.05], [-6.5, 0.03, 37.87], [-7.67, 0.22, 37.72], [-9.3, 0.32, 37.33], [-9.65, -2.65, 37.18], [-9.65, -0.35, 35.8], [-9.3, -2.0, 35.64], [-7.67, -2.12, 35.27], [-6.5, 6.93, 35.11], [-12.25, -0.24, 34.94], [-10.67, 0.28, 34.58], [-10.3, -2.69, 34.43], [-10.32, -0.37, 33.02], [-10.66, -2.02, 32.89], [-12.25, -2.37, 32.49], [-6.45, -0.06, 32.47], [-7.64, -0.14, 32.54], [-9.16, 0.26, 31.93], [-9.59, -2.7, 31.73], [-9.32, -0.41, 30.35], [-9.1, -2.09, 30.21], [-7.46, -2.46, 29.97], [-6.27, 6.77, 30.06], [-11.9, -0.17, 29.29], [-10.26, 0.24, 29.07], [-9.98, -2.69, 28.88], [-2.11, 1.97, 46.75], [-1.8, 0.49, 46.22], [-0.32, 8.96, 46.17], [-12.98, 4.58, 46.27], [-4.88, 2.4, 46.37], [-3.29, 2.59, 45.75], [-3.03, -0.37, 45.45], [-3.32, 1.96, 44.11], [-3.66, 0.3, 43.98], [-5.31, -0.05, 43.82], [-13.39, -2.28, 43.5], [-0.7, 2.34, 43.2], [-2.35, 2.61, 42.86], [-2.73, -0.36, 42.7], [-2.73, 1.96, 41.32], [-2.38, 0.31, 41.16], [-0.75, 0.18, 40.79], [-13.42, 4.63, 40.63], [-5.33, 2.07, 40.46], [-3.75, 2.58, 40.1], [-3.38, -0.38, 39.95], [-3.38, 1.94, 38.54], [-3.74, 0.29, 38.4], [-5.33, -0.21, 38.05], [-13.42, -2.28, 37.87], [-0.74, 2.53, 37.72], [-2.38, 2.62, 37.33], [-2.73, -0.34, 37.18], [-2.73, 1.96, 35.8], [-2.38, 0.31, 35.64], [-0.75, 0.18, 35.27], [-13.42, 4.63, 35.11], [-5.33, 2.07, 34.94], [-3.75, 2.58, 34.58], [-3.38, -0.38, 34.43], [-3.37, 1.94, 33.02], [-3.68, 0.29, 32.87], [-5.25, -0.08, 32.4], [-13.44, -2.37, 32.29], [-0.76, 2.15, 32.05], [-2.38, 2.55, 31.78], [-2.62, -0.33, 31.68], [-2.85, 1.94, 30.2], [-2.43, 0.29, 30.07], [-0.77, 0.06, 29.69], [-13.43, -4.38, 29.73], [-5.17, 3.39, 29.63], [-3.61, 3.0, 29.05], [-3.43, -0.5, 28.97], [-9.04, 4.28, 46.75], [-8.72, 2.8, 46.22], [-7.25, 2.04, 46.17], [-6.05, 2.27, 46.27], [-11.8, 4.71, 46.37], [-10.22, 4.9, 45.75], [-9.95, 1.94, 45.45], [-10.25, 4.26, 44.11], [-10.59, 2.61, 43.98], [-12.23, 2.26, 43.82], [-6.47, 4.64, 43.5], [-7.63, 4.65, 43.2], [-9.27, 4.92, 42.86], [-9.65, 1.95, 42.7], [-9.65, 4.26, 41.32], [-9.3, 2.62, 41.16], [-7.67, 2.49, 40.79], [-6.5, 2.32, 40.63], [-12.25, 4.38, 40.46], [-10.67, 4.89, 40.1], [-10.3, 1.93, 39.95], [-10.31, 4.25, 38.54], [-10.67, 2.59, 38.4], [-12.25, 2.1, 38.05], [-6.5, 4.65, 37.87], [-7.67, 4.83, 37.72], [-9.3, 4.93, 37.33], [-9.65, 1.96, 37.18], [-9.65, 4.26, 35.8], [-9.3, 2.62, 35.64], [-7.67, 2.49, 35.27], [-6.5, 2.32, 35.11], [-12.25, 4.38, 34.94], [-10.67, 4.89, 34.58], [-10.3, 1.93, 34.43], [-10.3, 4.23, 33.05], [-10.56, 2.56, 32.86], [-12.12, 2.16, 32.31], [-6.45, 4.59, 32.44], [-7.65, 4.61, 32.36], [-9.24, 4.89, 31.9], [-9.41, 1.93, 31.76], [-9.56, 4.23, 30.34], [-9.09, 2.6, 30.2], [-7.39, 2.48, 29.91], [-6.28, 2.92, 29.76], [-12.23, 4.99, 29.76], [-10.63, 5.01, 29.19], [-9.98, 1.87, 28.97], [-2.11, 6.58, 46.75], [-1.8, 5.11, 46.22], [-0.32, 4.35, 46.17], [-12.98, -0.03, 46.27], [-4.88, 7.02, 46.37], [-3.29, 7.2, 45.75], [-3.03, 4.24, 45.45], [-3.32, 6.57, 44.11], [-3.66, 4.91, 43.98], [-5.31, 4.57, 43.82], [-13.39, 2.34, 43.5], [-0.7, 6.96, 43.2], [-2.35, 7.23, 42.86], [-2.73, 4.26, 42.7], [-2.73, 6.57, 41.32], [-2.38, 4.93, 41.16], [-0.75, 4.8, 40.79], [-13.42, 0.01, 40.63], [-5.33, 6.69, 40.46], [-3.75, 7.2, 40.1], [-3.38, 4.24, 39.95], [-3.38, 6.56, 38.54], [-3.74, 4.9, 38.4], [-5.33, 4.4, 38.05], [-13.42, 2.34, 37.87], [-0.74, 7.14, 37.72], [-2.38, 7.24, 37.33], [-2.73, 4.27, 37.18], [-2.73, 6.57, 35.8], [-2.38, 4.93, 35.64], [-0.75, 4.8, 35.27], [-13.42, 0.01, 35.11], [-5.33, 6.69, 34.94], [-3.75, 7.2, 34.58], [-3.38, 4.24, 34.43], [-3.33, 6.56, 33.03], [-3.66, 4.9, 32.87], [-5.25, 4.5, 32.51], [-13.31, 2.33, 32.39], [-0.66, 7.04, 32.48], [-2.23, 7.27, 31.91], [-2.59, 4.24, 31.69], [-2.37, 6.58, 30.32], [-1.95, 4.95, 30.27], [-0.24, 4.75, 30.25], [-12.98, 0.01, 29.8], [-5.07, 6.68, 30.18], [-3.68, 7.09, 29.3], [-2.55, 4.31, 28.81]], "relaxed_positions_A": [[-11.52, -2.33, 7.03], [-9.59, 2.31, 7.01], [-8.83, -2.31, 7.01], [-9.23, -0.0, 8.7], [-9.23, 4.61, 8.7], [-6.92, 4.6, 10.36], [-11.53, 4.63, 10.36], [-11.54, -2.31, 11.98], [-11.54, 2.31, 11.98], [-9.23, 2.31, 13.61], [-9.23, -2.31, 13.61], [-9.23, 0.0, 15.24], [-9.23, 4.62, 15.24], [-6.92, 4.62, 16.87], [-11.54, 4.62, 16.87], [-6.92, 2.31, 18.5], [-11.54, 2.31, 18.5], [-9.23, 2.31, 20.13], [-9.23, -2.31, 20.13], [-9.23, 0.0, 21.77], [-9.23, 4.62, 21.77], [-6.93, 4.97, 23.48], [-11.54, 4.72, 23.43], [-6.88, 2.53, 24.83], [-7.07, -2.06, 25.52], [-9.3, 1.42, 25.55], [-9.62, -1.38, 27.1], [-10.3, 3.21, 27.35], [-2.29, 6.9, 7.03], [-0.36, 2.31, 7.01], [-13.45, 2.31, 7.01], [-13.84, 4.61, 8.7], [-13.84, -0.0, 8.7], [-11.54, -0.01, 10.36], [-2.3, 4.63, 10.36], [-2.31, 6.92, 11.98], [-2.31, 2.31, 11.98], [-13.85, -2.31, 13.61], [-13.85, 2.31, 13.61], [0.0, 0.0, 15.24], [0.0, 4.62, 15.24], [-11.54, 0.0, 16.87], [-2.31, 4.62, 16.87], [-11.54, -2.31, 18.5], [-2.31, 2.31, 18.5], [0.0, 2.31, 20.13], [0.0, 6.92, 20.13], [0.0, 0.0, 21.77], [0.0, 4.62, 21.77], [-11.61, -0.14, 23.33], [-2.29, 4.63, 23.36], [-11.77, -2.23, 25.23], [-11.98, 2.26, 24.75], [-0.13, 1.75, 26.82], [-0.04, 7.09, 26.9], [-0.81, 4.39, 27.4], [-6.9, 2.29, 7.03], [-4.98, 6.92, 7.01], [-4.21, 2.31, 7.01], [-4.61, 4.61, 8.7], [-4.61, -0.0, 8.7], [-2.3, -0.01, 10.36], [-6.92, 0.01, 10.36], [-6.92, 2.31, 11.98], [-6.92, -2.31, 11.98], [-4.62, 6.92, 13.61], [-4.62, 2.31, 13.61], [-4.62, 4.62, 15.24], [-4.62, 0.0, 15.24], [-2.31, 0.0, 16.87], [-6.92, 0.0, 16.87], [-2.31, 6.92, 18.5], [-6.92, -2.31, 18.5], [-4.62, 6.92, 20.13], [-4.62, 2.31, 20.13], [-4.62, 4.62, 21.77], [-4.62, 0.0, 21.77], [-2.32, -0.08, 23.35], [-6.85, 0.0, 23.45], [-2.19, 6.9, 25.07], [-2.1, 2.26, 24.88], [-4.47, 6.29, 26.83], [-4.42, 2.52, 26.56], [-4.22, -0.15, 27.05], [-9.08, -0.34, 46.75], [-8.76, -1.82, 46.22], [-7.29, 6.66, 46.18], [-6.1, 6.89, 46.27], [-11.84, 0.09, 46.37], [-10.26, 0.28, 45.75], [-10.0, -2.68, 45.45], [-10.29, -0.35, 44.11], [-10.63, -2.01, 43.98], [-12.27, -2.35, 43.83], [-6.51, 0.03, 43.5], [-7.67, 0.03, 43.2], [-9.31, 0.3, 42.86], [-9.69, -2.67, 42.7], [-9.69, -0.35, 41.32], [-9.35, -2.0, 41.16], [-7.71, -2.12, 40.79], [-6.54, 6.93, 40.64], [-12.3, -0.24, 40.46], [-10.72, 0.28, 40.1], [-10.35, -2.69, 39.95], [-10.35, -0.37, 38.54], [-10.71, -2.02, 38.4], [-12.29, -2.52, 38.05], [-6.54, 0.03, 37.87], [-7.71, 0.22, 37.72], [-9.35, 0.32, 37.33], [-9.69, -2.65, 37.18], [-9.69, -0.35, 35.8], [-9.35, -2.0, 35.64], [-7.71, -2.12, 35.27], [-6.54, 6.93, 35.11], [-12.3, -0.24, 34.94], [-10.72, 0.28, 34.58], [-10.35, -2.69, 34.43], [-10.36, -0.36, 33.02], [-10.68, -2.02, 32.88], [-12.27, -2.38, 32.47], [-6.47, -0.07, 32.5], [-7.67, -0.13, 32.62], [-9.17, 0.26, 31.95], [-9.61, -2.69, 31.72], [-9.29, -0.41, 30.37], [-9.07, -2.08, 30.22], [-7.44, -2.51, 30.02], [-6.25, 6.8, 30.1], [-11.88, -0.12, 29.31], [-10.22, 0.25, 29.09], [-9.91, -2.68, 28.86], [-2.16, 1.97, 46.75], [-1.84, 0.49, 46.22], [-0.37, 8.96, 46.18], [-13.02, 4.58, 46.27], [-4.92, 2.4, 46.37], [-3.34, 2.59, 45.75], [-3.07, -0.37, 45.45], [-3.36, 1.96, 44.11], [-3.7, 0.3, 43.98], [-5.35, -0.05, 43.83], [-13.43, -2.28, 43.5], [-0.75, 2.34, 43.2], [-2.39, 2.61, 42.86], [-2.77, -0.36, 42.7], [-2.77, 1.96, 41.32], [-2.42, 0.31, 41.16], [-0.79, 0.19, 40.79], [-13.46, 4.63, 40.64], [-5.37, 2.07, 40.46], [-3.79, 2.58, 40.1], [-3.42, -0.38, 39.95], [-3.43, 1.94, 38.54], [-3.79, 0.29, 38.4], [-5.37, -0.21, 38.05], [-13.46, -2.28, 37.87], [-0.79, 2.53, 37.72], [-2.42, 2.63, 37.33], [-2.77, -0.34, 37.18], [-2.77, 1.96, 35.8], [-2.42, 0.31, 35.64], [-0.79, 0.19, 35.27], [-13.46, 4.63, 35.11], [-5.37, 2.07, 34.94], [-3.79, 2.58, 34.58], [-3.42, -0.38, 34.43], [-3.42, 1.94, 33.02], [-3.72, 0.28, 32.87], [-5.28, -0.09, 32.38], [-13.46, -2.38, 32.31], [-0.8, 2.15, 32.15], [-2.4, 2.55, 31.79], [-2.65, -0.33, 31.68], [-2.82, 1.93, 30.21], [-2.37, 0.29, 30.09], [-0.7, 0.07, 29.8], [-13.36, -4.38, 29.75], [-5.14, 3.4, 29.65], [-3.58, 3.01, 29.06], [-3.29, -0.51, 28.91], [-9.08, 4.28, 46.75], [-8.76, 2.8, 46.22], [-7.29, 2.04, 46.18], [-6.1, 2.27, 46.27], [-11.84, 4.71, 46.37], [-10.26, 4.9, 45.75], [-10.0, 1.94, 45.45], [-10.29, 4.26, 44.11], [-10.63, 2.61, 43.98], [-12.27, 2.26, 43.83], [-6.51, 4.64, 43.5], [-7.67, 4.65, 43.2], [-9.31, 4.92, 42.86], [-9.69, 1.95, 42.7], [-9.69, 4.26, 41.32], [-9.35, 2.62, 41.16], [-7.71, 2.49, 40.79], [-6.54, 2.32, 40.64], [-12.3, 4.38, 40.46], [-10.72, 4.89, 40.1], [-10.35, 1.93, 39.95], [-10.35, 4.25, 38.54], [-10.71, 2.59, 38.4], [-12.29, 2.1, 38.05], [-6.54, 4.65, 37.87], [-7.71, 4.83, 37.72], [-9.35, 4.93, 37.33], [-9.69, 1.96, 37.18], [-9.69, 4.26, 35.8], [-9.35, 2.62, 35.64], [-7.71, 2.49, 35.27], [-6.54, 2.32, 35.11], [-12.3, 4.38, 34.94], [-10.72, 4.89, 34.58], [-10.35, 1.93, 34.43], [-10.34, 4.23, 33.04], [-10.59, 2.57, 32.86], [-12.14, 2.16, 32.29], [-6.48, 4.6, 32.46], [-7.68, 4.62, 32.46], [-9.26, 4.89, 31.91], [-9.43, 1.93, 31.77], [-9.53, 4.23, 30.34], [-9.05, 2.6, 30.23], [-7.35, 2.48, 29.98], [-6.25, 2.94, 29.81], [-12.16, 5.02, 29.7], [-10.55, 5.01, 29.15], [-9.92, 1.87, 28.98], [-2.16, 6.59, 46.75], [-1.84, 5.11, 46.22], [-0.37, 4.35, 46.18], [-13.02, -0.03, 46.27], [-4.92, 7.02, 46.37], [-3.34, 7.2, 45.75], [-3.07, 4.24, 45.45], [-3.36, 6.57, 44.11], [-3.7, 4.91, 43.98], [-5.35, 4.57, 43.83], [-13.43, 2.34, 43.5], [-0.75, 6.96, 43.2], [-2.39, 7.23, 42.86], [-2.77, 4.26, 42.7], [-2.77, 6.57, 41.32], [-2.42, 4.93, 41.16], [-0.79, 4.8, 40.79], [-13.46, 0.01, 40.64], [-5.37, 6.69, 40.46], [-3.79, 7.2, 40.1], [-3.42, 4.24, 39.95], [-3.43, 6.56, 38.54], [-3.79, 4.9, 38.4], [-5.37, 4.4, 38.05], [-13.46, 2.34, 37.87], [-0.79, 7.14, 37.72], [-2.42, 7.24, 37.33], [-2.77, 4.27, 37.18], [-2.77, 6.57, 35.8], [-2.42, 4.93, 35.64], [-0.79, 4.8, 35.27], [-13.46, 0.01, 35.11], [-5.37, 6.69, 34.94], [-3.79, 7.2, 34.58], [-3.42, 4.24, 34.43], [-3.36, 6.56, 33.03], [-3.69, 4.9, 32.86], [-5.28, 4.51, 32.48], [-13.33, 2.32, 32.41], [-0.68, 7.03, 32.53], [-2.24, 7.27, 31.92], [-2.61, 4.24, 31.69], [-2.35, 6.57, 30.34], [-1.92, 4.95, 30.28], [-0.22, 4.72, 30.3], [-12.96, 0.03, 29.83], [-5.04, 6.81, 30.19], [-3.63, 7.11, 29.29], [-2.51, 4.3, 28.82]], "largest_force_eV_per_A": 0.051}, "notes_on_the_results": {"warnings": ["InSb's bare levels, and so the dipole, are those of its partly filled plane, and may be far from a real surface's. So may the line-up, where the crystals hardly bond.", "r²SCAN inverts InSb's bands, at least with spin–orbit coupling, so its shifts are those of its p and s levels at Γ, which were told apart once beforehand. Its edges are less sure for that.", "The joined cell has rearranged, moving an atom of In in InSb by 2.0 Å and an atom of N in Si₂CN₄ by 1.4 Å, and another search could end elsewhere.", "The crystals have begun to react or mix, and the values include that. These atoms have lost at least half of their shortest bonds to their own crystal, and are bonded to the other: 1 In of InSb (from Sb to N).", "Alone, the slab of InSb has rearranged, moving an atom of In by 1.4 Å. Its bare levels are that slab's, and the work is measured against it."]}, "run_times": ["structure search with the learned potential PET-MAD and D3 (280 atoms): 1,045 s on 16 vCPUs (Intel Xeon).", "r²SCAN+rVV10 potentials and edges of a bulk crystal in our DFT code, 2 runs (2 to 14 atoms): 5 s each on 16 vCPUs (AMD EPYC).", "HSE06 band edges of a bulk crystal in our DFT code, 2 runs (2 to 14 atoms): 6 to 16 s each on 16 vCPUs (AMD EPYC).", "r²SCAN+rVV10 relaxation of a slab in our DFT code, 5 runs (84 to 280 atoms): 248 to 2,843 s each on 16 vCPUs (Intel Xeon).", "r²SCAN+rVV10 single point of a slab in our DFT code, 2 runs (280 atoms): 276 to 742 s each on 60 vCPUs (Intel Xeon).", "r²SCAN+rVV10 single point of a slab in our DFT code, 3 runs (84 to 196 atoms): 158 to 196 s each on 16 vCPUs (Intel Xeon)."]}